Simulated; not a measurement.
{"formula": "ZrNi4Zn3", "space_group": "Pmma", "property": "Bader charges", "method": {"name": "r²SCAN, with Bader's analysis of the density", "program": "our DFT code", "known_error": "In our tests on over 100 crystals, our DFT code's and VASP's mean charges of an element differed by 0.01 e in the median, and by about 0.3 e at most, in perchlorates, where our DFT code's match a calculation with all the electrons."}, "notes": ["Sites are numbered by element in the order of the structure's list, and are given only where an element's atoms differ by 0.05 e or more.", "A Bader charge is not an oxidation state: in a salt it's usually smaller, and in an alloy it also counts how the atoms share the space.", "Our own script averages the atoms' charges, and gives any maximum of the density on a bond between two like atoms of a non-metal or metalloid to those atoms.", "Electrons between the atoms, as in an electride, count as an atom's unless the density has a maximum there."], "structure": {"cell": {"a": 8.425, "b": 5.568, "c": 4.35}, "sites": [["Zr", "2a", 0, 0, 0], ["Ni", "4h", 0, 0.2671, 0.5], ["Ni", "4k", 0.25, 0.2742, 0.1013], ["Zn", "2b", 0, 0.5, 0], ["Zn", "2e", 0.25, 0, 0.5508], ["Zn", "2f", 0.25, 0.5, 0.5979]], "relaxed_in": "r²SCAN", "starting_structure": "a guess, made by putting other elements into a known structure and scaling its cell"}, "values": {"mean_charges_e": {"Zr": 1.52, "Ni": -0.47, "Zn": 0.13}, "charges_of_unlike_sites_e": {"Zn1": 0.04, "Zn2": 0.06, "Zn3": 0.28}, "mean_basin_volumes_Å3": {"Zr": 12.8, "Ni": 13.3, "Zn": 12.1}}, "ground_state": {"method": "r²SCAN", "program": "our DFT code", "energy_above_hull_meV_per_atom": 51, "magnetic_order": "none"}, "run_times": {"this_property": ["Our DFT code, r²SCAN single point with Bader charges (16 atoms, 450 k-points): 36 s on 16 vCPUs (Intel Xeon)."]}}